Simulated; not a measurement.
{"material": "Fd-3m TiW(100) [bcc (100)] on Fm-3m SrSe(100)", "family": "metals on semiconductors and insulators", "design": {"substrate": "SrSe", "film": "TiW", "fit": 1}, "method": "One abrupt interface between two stoichiometric slabs in vacuum, at 0 K, with the film strained to the substrate. Indices are on the axes of each space group's standard setting. Each crystal was relaxed beforehand in r²SCAN+rVV10 in VASP. The learned potential PET-MAD ranked its faces and endings, and with D3 chose the arrangement, and but for magnetic metals and some other magnets set the film's thinning and inner displacements and each slab's far face, which DFT holds as they are. r²SCAN+rVV10 in our DFT code (PAW, 480 eV, dipole correction) relaxed up to 6 Å on each side of the interface, and the same atoms of each slab alone, for up to three pairs of endings. The values are those of the pair with the highest work of separation less the cost of its two cuts, which is the potential's less what the bare slabs gain in DFT. Band edges are those of the unstrained bulk crystals in HSE06, plus any spin–orbit shift from r²SCAN in VASP, lined up by the atoms' potentials in each slab's middle, and followed to the interface along any field there.", "check_against_measurements": {"summary": "The barriers were compared with published measurements on 249 pairs, whatever face was measured and with a pair's two barriers related by its measured gap, and were 0.45 eV off for electrons and 0.53 for holes (root mean square), with the largest misses on wide gaps. Their differences between two substrates under one metal beat predicting none, though for electrons only narrowly without the gaps of over 5 eV, but those between two metals on one substrate didn't: they were 0.44 eV off against 0.38, though 70% of those measured at 0.2 eV or more had the right sign. The works were compared with those of 62 pairs, mostly from liquid drops on ceramics or glass and then raised by 28% (the median by which the solid metals' calculated surface energies exceed their liquids' measured surface tensions), and were 0.76 J/m² too high on average, most of all on nitrides, SiC and diamond, and their differences were worse than predicting none (1.04 against 0.54 J/m²). The dipole is unchecked. Where two metals' barriers were calculated to differ by 0.65 eV or more, the measured difference was typically a third of that, so a ranking of metals is the calculation's, and may not hold in real contacts. The 25 electron barriers that were calculated at 0.6 eV or less, with 1.5 eV or more for holes, were 0.5 eV too low on average. About a fifth of the library was added after this comparison: most of its magnets, ordered alloys and semimetals, every crystal of over 24 atoms, and those with Pr, Nd or a noble gas. Eleven electron barriers with those metals, seven of them Cr's, were then 0.77 eV off, or 0.43 without Cr on BN, which was 2.2 eV too low. Three more were stopped unfinished.", "properties": {"electron barrier": {"bar": "missed, with an error in a change of substrate of 0.63 eV, against a bar of 0.40 and 1.31 for predicting no change", "least_change_taken_as_resolved": "0.65 eV"}, "hole barrier": {"bar": "missed, with an error in a change of substrate of 0.80 eV, against a bar of 0.40 and 1.71 for predicting no change", "least_change_taken_as_resolved": "0.8 eV"}}, "failed": {"a barrier's change between two metals on one substrate": "an error of 0.44 eV, against a bar of 0.40 and 0.38 for predicting no change", "work of separation": "an error in a change of 1.04 J/m², against a bar of 0.45 and 0.54 for predicting no change"}}, "known_limit": "Against measurements of liquid metals on crystals with a gap, this method's works of separation did worse than predicting no change. They are those of ideal, clean faces, and can be many times the measured ones, above all on diamond, SiC and nitrides. Our DFT code often warns that a k-mesh, which is shifted off Γ, lacks the crystal's symmetry. For 107 bulk crystals with that warning, the HSE06 gaps were within 0.1 eV of VASP's. Its effect on the slabs is untested.", "warnings": ["TiW is a small ordered cell, which stands for a crystal whose mixed atoms are usually disordered.", "Nothing tests how far the two crystals would react in time, or whether this interface could be grown. Other faces, endings or oxygen contents can give very different values."], "substrate": {"formula": "SrSe", "space_group": "Fm-3m", "lattice_lengths_A": [6.251, 6.251, 6.251], "face": "(100)", "cells_in_the_ending": 1, "outer_planes_before_relaxing": "SrSe, SrSe at 3.1 Å", "on_the_relaxed_bare_face": "each element's outermost atom lies at a depth of 0.0 Å for Se and 0.1 Å for Sr", "hse06_gap_eV": 2.94, "r2scan_rvv10_gap_without_spin_orbit_coupling_eV": 2.6, "spin_orbit_coupling_included": true, "bare_ionisation_energy_eV": 4.92, "bare_electron_affinity_eV": 1.98}, "film": {"formula": "TiW", "space_group": "Fd-3m", "lattice_lengths_A": [6.341, 6.341, 6.341], "face": "(100)", "cells_in_the_ending": 1, "outer_planes_before_relaxing": "TiW, TiW at 1.6 Å", "on_the_relaxed_bare_face": "each element's outermost atom lies at a depth of 0.0 Å for Ti and 0.2 Å for W", "note": "The lattice lengths are the unstrained crystal's, and the bare levels the strained film's.", "bare_work_function_eV": 3.94}, "fit": "1 cell of TiW(100) on 1 of SrSe(100), with [01-1] along [011], in 19.5 Å² and 28 atoms; the film is strained by −1.4% and −1.4% in the plane and +1.9% along its normal", "values": {"electron_barrier_eV": 0.44, "hole_barrier_eV": 2.5, "work_of_separation_J_per_m2": 1.15, "shortest_distance_across_A": 2.67, "interface_dipole_eV": 1.52}, "standard_errors": {}, "definitions": {"electron_barrier_eV": "The substrate's conduction edge less the Fermi level.", "hole_barrier_eV": "The Fermi level less the substrate's valence edge.", "work_of_separation_J_per_m2": "The energy to part the interface into two relaxed slabs, with the film still strained.", "shortest_distance_across_A": "The shortest distance between an atom of the substrate and one of the film.", "interface_dipole_eV": "How far joining raises the film's levels against the substrate's, from where a common vacuum level puts them."}, "search": ["the learned potential PET-MAD, with D3's dispersion, relaxed 32 placings, and has a work of separation of 1.22 J/m² for this one", "SrSe ends, before relaxing and in one cell of its face, in SrSe, SrSe at 3.1 Å", "TiW ends, before relaxing and in one cell of its face, in TiW, TiW at 1.6 Å", "TiW's indices are on its ordered cell's axes, and its (100) is the (100) face of its parent bcc"], "other_endings": [], "bonding": "shortest distance across 2.67 Å (Ti–Se, the film's atom first); contacts within 1.17 times their covalent radii and 0.7 Å of both atoms' shortest: Ti–Se 5.1 per nm² at 2.67 Å, W–Sr 5.1 per nm² at 3.17 Å", "structure": {"cell_A": [[4.42, 0.0, 0.0], [0.0, 4.42, 0.0], [0.0, 0.0, 43.2]], "symbols": "Sr Se Sr Se Sr Se Sr Se Sr Se Sr Se Ti W Ti W Ti W Ti W Ti W Ti W Ti W Ti W", "substrate_atoms": 12, "positions_from_the_learned_potential_A": [[2.21, 2.21, 6.78], [0.0, 0.0, 6.7], [0.0, 0.0, 9.82], [2.21, 2.21, 9.85], [2.21, 2.21, 12.96], [0.0, 0.0, 12.96], [0.0, 0.0, 16.08], [2.21, 2.21, 16.08], [2.21, 2.21, 19.18], [0.0, 4.42, 19.21], [0.01, 4.41, 22.26], [2.22, 2.2, 22.33], [2.22, 4.41, 36.5], [0.02, 2.19, 36.24], [0.01, 4.4, 34.87], [2.22, 2.2, 34.86], [0.01, 2.2, 33.27], [2.22, 4.41, 33.23], [2.22, 2.2, 31.63], [0.01, 4.41, 31.63], [2.22, 4.41, 30.04], [0.01, 2.2, 30.03], [0.02, 4.41, 28.39], [2.22, 2.2, 28.44], [0.01, 2.2, 26.78], [2.22, 4.41, 26.81], [2.21, 2.2, 25.02], [0.02, 4.41, 25.51]], "relaxed_positions_A": [[2.21, 2.21, 6.78], [0.0, 0.0, 6.7], [0.0, 0.0, 9.82], [2.21, 2.21, 9.85], [2.21, 2.21, 12.96], [0.0, 0.0, 12.96], [0.0, 0.0, 16.08], [2.21, 2.21, 16.08], [2.21, 2.21, 19.21], [0.0, 4.42, 19.22], [0.0, 4.42, 22.33], [2.21, 2.21, 22.33], [2.21, 4.42, 36.43], [0.02, 2.2, 36.17], [0.01, 4.41, 34.81], [2.22, 2.2, 34.79], [0.01, 2.2, 33.2], [2.22, 4.41, 33.16], [2.22, 2.2, 31.57], [0.01, 4.41, 31.57], [2.22, 4.41, 29.98], [0.01, 2.2, 30.0], [0.01, 4.41, 28.33], [2.22, 2.2, 28.38], [0.01, 2.2, 26.7], [2.22, 4.41, 26.79], [2.21, 2.2, 24.99], [0.01, 4.41, 25.5]], "largest_force_eV_per_A": 0.035}, "run_times": ["structure search with the learned potential PET-MAD and D3 (28 atoms): 94 s on 16 vCPUs (AMD EPYC).", "r²SCAN+rVV10 potentials and edges of a bulk crystal in our DFT code (2 atoms): 7 s on 16 vCPUs (Intel Xeon).", "HSE06 band edges of a bulk crystal in our DFT code (2 atoms): 6 s on 16 vCPUs (AMD EPYC).", "r²SCAN+rVV10 relaxation of a slab in our DFT code, 3 runs (12 to 28 atoms): 13 to 65 s each on 16 vCPUs (AMD EPYC, Intel Xeon).", "r²SCAN+rVV10 single point of a slab in our DFT code, 3 runs (12 to 28 atoms): 11 to 63 s each on 16 vCPUs (AMD EPYC)."]}